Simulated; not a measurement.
{"material": "amorphous Si₅₁Ta₃₂Al₁₇ oxide", "family": "silicate, aluminate and oxynitride glasses", "design": {"Al": 17, "Mg": 0, "Sr": 0, "La": 0, "Y": 0, "Sc": 0, "Ta": 32, "Ti": 0, "nitrogen": 0}, "nominal_atomic_percent": {"Si": 16.59, "Ta": 10.41, "Al": 5.53, "O": 67.48}, "method": "One small cell of this glass, which a learned potential quenched from the melt. r²SCAN in the DFT code relaxed the atoms without spin, in a cell whose volume the potential had set, and HSE06 was run on the result. A gap lies between a cell's highest filled and lowest empty levels at Γ, so tail and defect states count. The formation energy is from the elements' crystals and O₂ and N₂ molecules, with no correction. The quench is many orders of magnitude faster than any real melt's, and the glass has no hydrogen or pores, so a deposited film may be denser or lighter. This composition may crystallise or unmix when it is really melted.", "check_against_measurements": "None of these values has been checked against measurements.", "atoms_in_the_cell": {"Al": 5, "O": 56, "Si": 13, "Ta": 9}, "shows_crystalline_order": false, "formation_energy_ev_per_atom": -2.936, "r2scan_gap_ev": 4.639, "hse06_gap_ev": 5.792, "relaxation": {"converged": true, "steps": 12, "energy_change_ev": -0.377, "largest_force_left_ev_per_angstrom": 0.033}, "structure_from_the_learned_potential": {"cubic_cell_side_angstrom": 10.882, "positions_angstrom": {"Al": [[8.568, 3.696, 10.284], [0.674, 10.81, 8.115], [8.785, 2.936, 6.393], [7.982, 5.769, 7.643], [4.003, 1.939, 7.565]], "O": [[9.848, 10.505, 8.395], [6.824, 3.544, 10.416], [1.943, 2.669, 0.396], [9.645, 9.986, 4.917], [0.835, 4.238, 5.558], [3.501, 7.644, 2.068], [5.08, 9.852, 3.307], [2.286, 2.873, 4.04], [10.745, 6.895, 9.875], [1.649, 4.933, 10.154], [5.265, 10.45, 5.846], [5.252, 6.29, 9.8], [9.147, 10.402, 2.358], [0.949, 8.754, 4.485], [8.784, 2.305, 2.18], [7.324, 10.791, 4.252], [7.522, 2.904, 5.238], [8.252, 5.054, 2.869], [9.468, 4.332, 0.739], [0.903, 0.591, 4.077], [2.244, 4.74, 1.854], [0.67, 5.535, 7.793], [1.642, 6.3, 3.996], [4.135, 9.05, 9.946], [4.905, 7.011, 4.631], [8.121, 10.796, 10.743], [1.97, 9.773, 8.618], [4.143, 6.278, 7.22], [6.417, 7.074, 2.098], [2.832, 0.369, 10.628], [4.262, 0.217, 8.272], [5.257, 4.195, 5.054], [10.203, 7.124, 2.976], [2.372, 7.121, 9.07], [8.319, 2.169, 7.887], [9.27, 4.676, 6.722], [8.018, 8.366, 3.533], [10.631, 3.953, 3.086], [0.278, 0.671, 0.683], [8.623, 7.06, 0.453], [9.157, 2.043, 10.257], [8.807, 5.111, 9.294], [10.544, 6.662, 5.591], [2.5, 1.96, 6.723], [5.418, 2.101, 6.644], [4.11, 4.301, 0.159], [6.402, 4.863, 7.873], [7.223, 6.441, 6.126], [0.962, 1.367, 9.093], [5.41, 1.609, 4.125], [10.271, 2.183, 5.923], [8.374, 7.295, 8.535], [5.137, 8.659, 7.625], [0.842, 10.781, 6.373], [6.858, 10.65, 8.089], [4.194, 3.184, 8.731]], "Si": [[10.792, 5.28, 6.411], [0.366, 10.191, 4.929], [9.136, 6.685, 9.812], [1.476, 1.301, 10.607], [9.243, 3.887, 2.249], [5.73, 0.029, 4.354], [0.355, 7.266, 4.233], [3.246, 10.274, 9.428], [5.467, 10.208, 7.413], [5.94, 2.698, 5.262], [2.528, 4.162, 0.362], [8.534, 9.875, 3.771], [1.123, 6.12, 9.226]], "Ta": [[5.386, 4.337, 9.575], [4.959, 7.939, 2.959], [4.203, 7.455, 8.823], [9.313, 0.857, 1.022], [8.35, 6.888, 2.324], [1.174, 1.996, 5.426], [1.481, 4.467, 3.522], [8.39, 0.592, 8.903], [5.5, 5.821, 5.997]]}}, "structure_relaxed_by_dft": {"cubic_cell_side_angstrom": 10.882, "positions_angstrom": {"Al": [[8.551, 3.552, 9.974], [0.661, 0.013, 8.107], [8.806, 2.981, 6.598], [7.934, 5.857, 7.616], [3.951, 1.933, 7.574]], "O": [[9.8, 10.653, 8.302], [6.782, 3.475, 10.281], [1.991, 2.666, 0.467], [9.664, 9.823, 5.009], [0.677, 4.218, 5.419], [3.679, 7.713, 2.016], [5.154, 9.855, 3.33], [2.199, 2.918, 4.018], [10.767, 6.848, 9.774], [1.573, 4.821, 10.081], [5.186, 10.406, 5.893], [5.331, 6.333, 9.763], [9.105, 10.382, 2.516], [1.017, 8.808, 4.455], [8.8, 2.277, 2.159], [7.351, 10.716, 4.492], [7.571, 2.812, 5.429], [8.296, 5.054, 2.711], [9.399, 4.223, 0.512], [0.712, 0.673, 4.098], [2.239, 4.827, 1.779], [0.729, 5.487, 7.701], [1.616, 6.308, 3.96], [4.055, 9.02, 9.981], [4.909, 6.905, 4.51], [8.304, 10.596, 10.752], [1.874, 9.787, 8.67], [4.196, 6.361, 7.203], [6.472, 7.033, 1.941], [2.829, 0.367, 10.673], [4.177, 0.201, 8.297], [5.295, 4.118, 5.158], [10.169, 7.208, 3.009], [2.427, 7.021, 9.064], [8.389, 2.45, 8.243], [9.244, 4.753, 6.705], [7.877, 8.325, 3.534], [10.625, 3.982, 2.859], [0.309, 0.675, 0.76], [8.719, 7.075, 0.402], [9.095, 1.905, 10.405], [8.733, 5.138, 9.206], [10.582, 6.721, 5.589], [2.465, 2.014, 6.688], [5.426, 2.015, 6.732], [4.1, 4.378, 0.088], [6.364, 4.886, 7.812], [7.2, 6.487, 6.093], [0.961, 1.399, 9.155], [5.49, 1.576, 4.2], [10.299, 2.166, 6.228], [8.406, 7.36, 8.505], [5.289, 8.694, 7.755], [0.895, 10.813, 6.364], [6.825, 10.827, 8.126], [4.154, 3.198, 8.708]], "Si": [[10.764, 5.303, 6.354], [0.354, 10.207, 4.952], [9.157, 6.664, 9.747], [1.496, 1.312, 10.666], [9.22, 3.86, 2.033], [5.747, 10.872, 4.435], [0.376, 7.327, 4.222], [3.172, 10.246, 9.47], [5.453, 10.26, 7.47], [5.982, 2.636, 5.365], [2.531, 4.178, 0.321], [8.494, 9.774, 3.902], [1.145, 6.057, 9.155]], "Ta": [[5.379, 4.339, 9.501], [5.11, 7.95, 2.934], [4.245, 7.464, 8.832], [9.358, 0.753, 1.124], [8.36, 6.892, 2.238], [1.104, 2.06, 5.442], [1.426, 4.502, 3.407], [8.377, 0.61, 9.018], [5.499, 5.826, 5.959]]}}, "run_times": ["a learned potential's quench at 7 K/ps in LAMMPS, 4 melts to a run, 4 runs (400 to 403 atoms): 3,708 to 4,207 s each on 4 vCPUs (AMD EPYC).", "a learned potential's quench of 6 small cells in LAMMPS (77 atoms): 247 s on 4 vCPUs (AMD EPYC).", "r²SCAN relaxation, 6 runs (77 to 83 atoms): 45 to 110 s each on 16 vCPUs (Intel Xeon).", "r²SCAN single point, 6 runs (77 to 83 atoms): 6 to 15 s each on 16 vCPUs (Intel Xeon).", "HSE06 single point, 6 runs (77 to 83 atoms): 18 to 31 s each on 16 vCPUs (Intel Xeon)."]}